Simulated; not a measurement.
{"formula": "Rb4Ru2OCl10", "space_group": "I4/mmm", "property": "magnetic ground state among collinear orders", "method": {"name": "r²SCAN+rVV10", "program": "dft", "known_error": "On insulators without a U in our tests, it told rightly whether a magnet has a net moment or is an antiferromagnet in 124 of 135, missed measured ordered moments by 0.4 μB on average, and gave an order to 9 of 22 that really have none. Its competing phases and elements may have used any of our builds. Put on one zero, their energies agreed within 0.13 meV per atom in nine of ten, but about one magnetic run in fifty ended in another state."}, "caution": "Some of these results are doubtful; see the notes after them.", "structure": {"cell": {"a": 7.265, "c": 17.068}, "sites": [["Rb", "4c", 0, 0.5, 0], ["Rb", "4d", 0, 0.5, 0.25], ["Ru", "4e", 0, 0, 0.105], ["O", "2a", 0, 0, 0], ["Cl", "4e", 0, 0, 0.2416], ["Cl", "16m", 0.2314, 0.2314, 0.1145]], "relaxed_in": "r²SCAN+rVV10", "starting_structure": "a guess, made by putting other elements into another crystal's structure, and relaxing or resizing it with learned potentials"}, "values": {"magnetic_order": "none", "kind_of_order_is_decided_in_this_method": true, "net_moment_μB_per_formula_unit": 0.0}, "ground_state": {"method": "r²SCAN+rVV10", "program": "dft", "energy_above_hull_meV_per_atom": 7}, "notes_on_the_results": {"notes": ["No moments survive from a start with parallel spins.", "At its size, the gap in r²SCAN+rVV10 is typically 20 to 40% too narrow, by our tests, and can be under half the real one."]}}